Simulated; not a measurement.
{"series": "Core-level shifts of F in β-Ga₂O₃", "what_changes": "its site, its partner and the charge", "about": "These values are gathered from the members' own records, and the series may have further members that aren't given here. A pair of members is compared in the methods that have both. The methods disagree on it if two put it in opposite orders, each by more than any stated margin, and it's otherwise too close to tell if one is within that margin. Signs are counted likewise. A percentage is null where the mean size is within the margin. Agreement between methods doesn't show that they're right.", "quantities": [{"quantity": "its F 1s shift, against the line of F_O(+1) in the same crystal, in eV", "methods_and_checks": ["Each is a ΔSCF shift in VASP, with a whole core hole, on r²SCAN's structure in a cell of 170 sites, and is positive for a higher binding energy. A small v is a vacancy. This method missed its lab check: r²SCAN's shifts of hosts' atoms were a mean 56% off those measured for the same bonds at surfaces, at interfaces and in films, mostly too large at charged defects and too small at neutral ones, and its shifts of guests were 89% off. That of Si–H in silicon had the wrong sign, and no metal's line was checked."], "members": [{"member": "Al_Ga–F_O(+1)", "note": "The F has 2 Ga at 1.95 to 2.25 Å and 1 Al at 2.02 Å. The site of Ga that holds Al is of kind 2 of 2, which has 6 O at 1.94 to 2.07 Å in the perfect crystal. The site of O that holds F is of kind 3 of 3, which has 3 Ga at 1.84 to 1.94 Å in the perfect crystal.", "r²SCAN": 0.24, "HSE06": 0.22, "PBEsol": 0.25}, {"member": "Be_Ga–F_O(0)", "note": "The F has 2 Ga at 2.02 Å, 1 Be at 2.31 Å and 1 O at 2.59 Å. The site of Ga that holds Be is of kind 1 of 2, which has 4 O at 1.84 to 1.87 Å in the perfect crystal. The site of O that holds F is of kind 3 of 3, which has 3 Ga at 1.84 to 1.94 Å in the perfect crystal.", "r²SCAN": -1.34, "HSE06": -1.38, "PBEsol": -1.27}, {"member": "C_O–F_O(+1)", "note": "The F has 3 Ga at 1.91 to 2.26 Å. The site of O that holds C is of kind 2 of 3, which has 3 Ga at 1.84 to 1.94 Å in the perfect crystal. The site of O that holds F is of kind 3 of 3, which has 3 Ga at 1.84 to 1.94 Å in the perfect crystal.", "r²SCAN": -0.19, "HSE06": -0.18, "PBEsol": -0.18}, {"member": "C_O–F_O(-1)", "note": "The F has 3 Ga at 1.84 to 2.36 Å. The site of O that holds C is of kind 1 of 3, which has 4 Ga at 1.87 to 2.07 Å in the perfect crystal. The site of O that holds F is of kind 3 of 3, which has 3 Ga at 1.84 to 1.94 Å in the perfect crystal.", "r²SCAN": -1.51, "HSE06": -1.53, "PBEsol": -1.43}, {"member": "Ca_Ga–F_O(0)", "note": "The F has 2 Ga at 1.91 to 2.15 Å and 1 Ca at 2.25 Å. The site of O that holds F is of kind 3 of 3, which has 3 Ga at 1.84 to 1.94 Å in the perfect crystal. The site of Ga that holds Ca is of kind 2 of 2, which has 6 O at 1.94 to 2.07 Å in the perfect crystal.", "r²SCAN": -0.34, "HSE06": -0.34, "PBEsol": -0.32}, {"member": "F_O–Ge_Ga(0)", "note": "The F has 2 Ga at 1.84 to 1.93 Å and 1 O at 2.38 Å. The site of O that holds F is of kind 2 of 3, which has 3 Ga at 1.84 to 1.94 Å in the perfect crystal. The site of Ga that holds Ge is of kind 1 of 2, which has 4 O at 1.84 to 1.87 Å in the perfect crystal.", "r²SCAN": -1.33, "HSE06": -1.35, "PBEsol": -1.16}, {"member": "F_O–H_i(0)", "note": "The F has 3 Ga at 1.94 to 2.14 Å and 1 O at 2.51 Å. The site of O that holds F is of kind 3 of 3, which has 3 Ga at 1.84 to 1.94 Å in the perfect crystal.", "r²SCAN": -0.84, "HSE06": -0.87, "PBEsol": -0.79}, {"member": "F_O–In_Ga(+1)", "note": "The F has 2 Ga at 1.93 to 2.19 Å and 1 In at 2.23 Å. The site of Ga that holds In is of kind 2 of 2, which has 6 O at 1.94 to 2.07 Å in the perfect crystal. The site of O that holds F is of kind 3 of 3, which has 3 Ga at 1.84 to 1.94 Å in the perfect crystal.", "r²SCAN": 0.11, "HSE06": 0.12, "PBEsol": 0.1}, {"member": "F_O–Li_Ga(-1)", "note": "The F has 1 Li at 1.98 Å, 2 Ga at 2.01 Å and 1 O at 2.56 Å. The site of O that holds F is of kind 3 of 3, which has 3 Ga at 1.84 to 1.94 Å in the perfect crystal. The site of Ga that holds Li is of kind 1 of 2, which has 4 O at 1.84 to 1.87 Å in the perfect crystal.", "r²SCAN": -1.38, "HSE06": -1.42, "PBEsol": -1.31}, {"member": "F_O–Mg_Ga(0)", "note": "The F has 2 Ga at 1.91 to 2.17 Å and 1 Mg at 2.11 Å. The site of O that holds F is of kind 3 of 3, which has 3 Ga at 1.84 to 1.94 Å in the perfect crystal. The site of Ga that holds Mg is of kind 2 of 2, which has 6 O at 1.94 to 2.07 Å in the perfect crystal.", "r²SCAN": -0.28, "HSE06": -0.3, "PBEsol": -0.25}, {"member": "F_O–N_O(0)", "note": "The F has 3 Ga at 1.88 to 2.25 Å. The site of O that holds F is of kind 3 of 3, which has 3 Ga at 1.84 to 1.94 Å in the perfect crystal. The site of O that holds N is of kind 1 of 3, which has 4 Ga at 1.87 to 2.07 Å in the perfect crystal.", "r²SCAN": -0.71, "HSE06": -0.72, "PBEsol": -0.68}, {"member": "F_O–S_O(+1)", "note": "The F has 3 Ga at 1.95 to 2.22 Å. The site of O that holds S is of kind 3 of 3, which has 3 Ga at 1.84 to 1.94 Å in the perfect crystal. The site of O that holds F is of kind 3 of 3, which has 3 Ga at 1.84 to 1.94 Å in the perfect crystal.", "r²SCAN": -0.13, "HSE06": -0.13, "PBEsol": -0.1}, {"member": "F_O–Sn_Ga(0)", "note": "The F has 2 Ga at 1.90 to 2.02 Å and 2 O at 2.45 to 2.47 Å. The site of O that holds F is of kind 3 of 3, which has 3 Ga at 1.84 to 1.94 Å in the perfect crystal. The site of Ga that holds Sn is of kind 2 of 2, which has 6 O at 1.94 to 2.07 Å in the perfect crystal.", "r²SCAN": -1.58, "HSE06": -1.62, "PBEsol": -1.38}, {"member": "F_O–Zn_Ga(0)", "note": "The F has 2 Ga at 2.06 Å, 1 Zn at 2.09 Å and 1 O at 2.57 Å. The site of O that holds F is of kind 3 of 3, which has 3 Ga at 1.84 to 1.94 Å in the perfect crystal. The site of Ga that holds Zn is of kind 1 of 2, which has 4 O at 1.84 to 1.87 Å in the perfect crystal.", "r²SCAN": -0.86, "HSE06": -0.89, "PBEsol": -0.82}, {"member": "F_O–v_Ga(-2)", "note": "The F has 2 Ga at 1.96 Å and 1 O at 2.55 Å. The empty site of Ga is of kind 1 of 2, which has 4 O at 1.84 to 1.87 Å in the perfect crystal. The empty site of Ga is of kind 1 of 2, which has 4 O at 1.84 to 1.87 Å in the perfect crystal. The empty site of Ga is of kind 1 of 2, which has 4 O at 1.84 to 1.87 Å in the perfect crystal. The site of O that holds F is of kind 3 of 3, which has 3 Ga at 1.84 to 1.94 Å in the perfect crystal.", "r²SCAN": -1.94, "HSE06": -1.97, "PBEsol": -1.86}, {"member": "F_O–v_O(+1)", "note": "The F has 3 Ga at 2.05 to 2.12 Å and 1 O at 2.62 Å. The empty site of O is of kind 2 of 3, which has 3 Ga at 1.84 to 1.94 Å in the perfect crystal. The site of O that holds F is of kind 3 of 3, which has 3 Ga at 1.84 to 1.94 Å in the perfect crystal.", "r²SCAN": -0.56, "HSE06": -0.59, "PBEsol": -0.53}], "agreement": {"margin": 0.1, "all methods": {"on_each_member's_sign": {"agree": 14, "disagree": 0, "too_close_to_tell": 2}, "on_each_pair's_order": {"agree": 110, "disagree": 0, "too_close_to_tell": 10}}, "HSE06 against r²SCAN": {"on_each_member's_sign": {"agree": 16, "disagree": 0}, "on_each_pair's_order": {"agree": 111, "disagree": 0, "too_close_to_tell": 9}, "mean_difference": -0.0194, "mean_absolute_difference_as_percent_of_the_mean_size": 2.6, "mean_absolute_difference_in_changes_between_members_as_percent_of_their_mean_size": 2.5}, "PBEsol against r²SCAN": {"on_each_member's_sign": {"agree": 14, "disagree": 0, "too_close_to_tell": 2}, "on_each_pair's_order": {"agree": 111, "disagree": 0, "too_close_to_tell": 9}, "mean_difference": 0.0569, "mean_absolute_difference_as_percent_of_the_mean_size": 7.0, "mean_absolute_difference_in_changes_between_members_as_percent_of_their_mean_size": 7.5}}}]}